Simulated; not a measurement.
{"formula": "TiFe6Si5", "space_group": "Immm", "property": "plasma frequency and Fermi velocity", "method": {"name": "r²SCAN", "program": "The DFT code and BoltzTraP2 26.3.1", "known_error": "In our tests on 28 metals, its plasma frequencies missed the measured ones by 13% in the median and were mostly too high, most of all in the magnets Fe and FeSn, at 1.7 and 2.6 times the measured."}, "notes": ["BoltzTraP2 interpolated the bands from 5117 irreducible k-points. The sums over the Fermi surface are at 300 K, without spin–orbit coupling. The plasma frequency is Drude's, unscreened. All electrons are taken to have one mean free path λ, which isn't calculated. Correlations that make electrons heavier are left out."], "caution": "Some of these results are doubtful; see the notes after them.", "values": {"plasma_frequency_eV": 0.63, "rms_fermi_velocity_1e5_m_per_s": 2.3, "resistivity_times_mean_free_path_1e-16_ohm_m2": 425, "lowest_plasma_frequency_eV": 0.34, "highest_plasma_frequency_eV": 0.74, "resistivity_times_mean_free_path_along_best_axis_1e-16_ohm_m2": 336, "resistivity_times_mean_free_path_along_worst_axis_1e-16_ohm_m2": 847}, "structure": {"cell": {"a": 3.896, "b": 5.516, "c": 11.726}, "sites": [["Ti", "2a", 0, 0, 0], ["Fe", "4h", 0, 0.2399, 0.5], ["Fe", "8l", 0, 0.2552, 0.17], ["Si", "2d", 0.5, 0, 0.5], ["Si", "4i", 0, 0, 0.3319], ["Si", "4j", 0.5, 0, 0.165]], "relaxed_in": "r²SCAN", "starting_structure": "a guess, made by putting other elements into another crystal's structure, and relaxing or resizing it with learned potentials"}, "ground_state": {"method": "r²SCAN", "program": "dft", "energy_above_hull_meV_per_atom": 0, "magnetic_order": "none"}, "notes_on_the_results": {"notes": ["The plasma frequency is 0.74 eV along c, 0.72 along a and 0.34 along b, with a root mean square of 0.63. On their own k-mesh, these sums have 0.030 states per eV and atom at the Fermi level.", "The resistivity times λ is 336 × 10⁻¹⁶ Ω m² along a, 344 along c and 847 along b, with a harmonic mean of 425.", "In this method it has few carriers, whose number rests on a slight overlap of the bands, so these figures are only rough.", "The remaining notes are on the crystal's structure and ground state.", "The ground state's bands, in r²SCAN, touch or overlap only slightly, and that functional can close a real gap."]}, "run_times": {"this_property": ["r²SCAN single point with band energies, 14 runs (12 atoms, 360 k-points): from 7 s (bands at 103 k-points) to 23 s (bands at 1,023 k-points) on 16 vCPUs (AMD EPYC), summing to 4.0 min.", "BoltzTraP2, band interpolation and Boltzmann transport, 4 runs (12 atoms): from 4 s (8 bands, 103 irreducible k-points) to 16 s (8 bands, 1,734 irreducible k-points) on 4 vCPUs (Intel Xeon), summing to 29 s.", "BoltzTraP2, band interpolation and Boltzmann transport (12 atoms, 8 bands, 5,117 irreducible k-points): 2.2 min on 32 vCPUs (AMD EPYC).", "Together these used 2.2 vCPU-hours."]}}